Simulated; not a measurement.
{"formula": "V9S8", "space_group": "P1", "property": "a calculation that gave no result", "of": {"calculation": "a search for hops in a learned potential", "settings": {"ion": "S", "by": "interstitial"}}, "method": {"name": "a search for hops in a learned potential, for the crystal as relaxed in r²SCAN", "program": "UPET 0.3.1, and the DFT code"}, "notes": ["The remaining notes are on the crystal's structure and ground state.", "r²SCAN can choose the wrong magnetic order, or give one to a crystal that really has none."], "caution": "The crystal's structure or ground state is in some doubt; see the notes after the results.", "structure": {"cell": {"a": 6.93, "b": 6.479, "c": 6.722, "alpha": 87.77, "beta": 75.42, "gamma": 73.97}, "sites": [["V", "1a", 0, 0, 0], ["V", "1a", 0.0323, 0.6401, 0.2368], ["V", "1a", 0.1411, 0.8185, 0.6022], ["V", "1a", 0.1812, 0.4468, 0.8467], ["V", "1a", 0.368, 0.7227, 0.9215], ["V", "1a", 0.4922, 1.0349, 0.006], ["V", "1a", 0.5357, 0.6429, 0.2444], ["V", "1a", 0.6436, 0.8129, 0.6068], ["V", "1a", 0.8158, 0.7219, 0.9168], ["S", "1a", 0.2119, 0.9256, 0.2532], ["S", "1a", 0.3024, 0.0659, 0.7354], ["S", "1a", 0.3701, 0.4041, 0.1237], ["S", "1a", 0.4626, 0.537, 0.59], ["S", "1a", 0.7017, 0.931, 0.2573], ["S", "1a", 0.7951, 0.0646, 0.7405], ["S", "1a", 0.8755, 0.3964, 0.1113], ["S", "1a", 0.9711, 0.5392, 0.5873]], "relaxed_in": "r²SCAN", "starting_structure": "a guess, made by putting other elements into another crystal's structure, and relaxing or resizing it with learned potentials"}, "ground_state": {"method": "r²SCAN", "program": "dft", "energy_above_hull_meV_per_atom": 137, "magnetic_order": "antiferromagnetic"}, "notes_on_the_results": {"notes": ["No barrier is given for interstitial S, since the search in the learned potential failed to reach the saddle of a hop that may decide the barrier. So DFT had no sound path to calculate. The search ran in the learned potential PET-OMat, in a supercell of 68 atoms that repeats every 9.5 Å, with the crystal's lattice held. The interstitial and its saddles were then relaxed again in a cell of 272 atoms (16.3 Å), whose energies are given. The potential has no notion of charge. The interstitial can rest in several forms. Form A is at (0.63, 0.58, 0.90), with 4 V at 2.27 to 2.32 Å, 1 more V at 2.67 Å and 5 S at 2.85 to 3.31 Å. Form B, which is 0.73 eV higher, is at (0.03, 0.89, 0.97), with 5 V at 2.27 to 2.34 Å and 4 S at 2.81 to 2.97 Å (1 atom of V has moved 1.8 Å). Form C, which is 0.99 eV higher, is a pair of S atoms 2.07 Å apart that share one S6 site. Form D, which is 1.13 eV higher, is a pair of S atoms 2.05 Å apart that share one S6 site. Form F, which is 1.29 eV higher, is a pair of S atoms 2.07 Å apart that share one S7 site. Form G, which is 1.39 eV higher, is at (0.78, 0.40, 0.43), with 3 V at 2.31 to 2.38 Å and 3 S at 2.51 to 2.61 Å. Form H, which is 1.34 eV higher, is a pair of S atoms 2.10 Å apart that share one S7 site. Form J, which is 1.23 eV higher, is a pair of S atoms 2.51 Å apart that share one S3 site. Form N, which is 1.69 eV higher, is at (0.14, 0.14, 0.28), with 2 V at 2.45 Å and 1 S at 2.05 Å. Form E is 1.41 eV higher, I is 1.45 eV higher, K is 1.52 eV higher, L is 1.51 eV higher, M is 1.67 eV higher, O is 1.66 eV higher and P is 1.77 eV higher. Energies are counted from the interstitial's lowest form. The interstitial's lowest hops are one from form F to form H, of 0.79 Å, with its saddle at 1.34 eV; one from form A to form H, in which 2 atoms move, but not in step, by 2.25 and 0.98 Å, at 1.34 eV; one from form A to form F, in which 2 atoms move together, by 2.04 and 1.31 Å, at 1.44 eV; one from form A to form J, in which 2 atoms move together, by 1.60 and 1.30 Å, at 1.50 eV; one from form J to form F, in which 3 atoms move together, by 2.35, 1.31 and 1.30 Å, at 1.51 eV. Of 80 candidate hops, 28 were followed to a saddle. As the potential relaxes them, without DFT, the hops that it followed to a saddle cross the crystal along c at 2.01 eV, which is at best an upper limit. That figure doesn't count as a value. Halfway along, and roughly relaxed by the potential in the smaller cell, 2 hops whose saddles weren't reached lie at 0.71 eV (though its saddle is probably over 1.48) and 1.67 eV. The search broke down there, so that is no result. Every barrier, place, length and energy here, but the perfect crystal's, comes from structures that the learned potential relaxed and DFT didn't. Fixed settings of the search for hops, unless a run says otherwise: BFGS relaxes the defect's forms to 0.015 eV/Å or for 150 steps, whichever comes first. Each hop is first relaxed halfway along, in up to 5 of the roomiest ways past the atoms in between. Only hops that may bear on a barrier, and a few more, get a band, by one of those ways. Another way gets one only if its middle lies below that band's top, so a lower way can be missed. A band starts with 5 to 9 images between its ends, and has springs of 1 eV/Å² and the improved tangent. FIRE moves it to 0.3 eV/Å or for 25 steps, and then, with its top image climbing and looser limits for the others, to 0.04 eV/Å or for 80 steps. A band that passes a resting place is split there. A top image that hasn't settled is then moved on its own, by BFGS. A hop is given up if its ends relax to other places, if over 0.12 eV/Å is left on its top image, or if an atom jumps over 2.2 Å between images. In a larger cell BFGS relaxes each form and saddle to 0.01 eV/Å or for 110 steps, with a saddle kept from moving along its unstable mode, or along its band if none is found. It counts as lost there if its fastest atom's distance to one of its 4 nearest neighbours changes by over 0.3 Å. Any band still running 120 minutes into the search is stopped, and so is any relaxation at 180 minutes. Fixed settings of the denser bands in PET-OMat: up to 12 hops that still have no saddle, and may decide the easiest path or the barrier that was asked for, get such bands from two starts, and keep the lower. Those have 7 to 35 images between their ends, whatever number the run has set, and springs of 5 eV/Å². FIRE moves them whole for up to 250 steps, and only then do their top images climb, by BFGS. They are given up 220 minutes into the search, and in this potential the search's other two limits on time are 180 minutes longer than usual. Within one search, any second potential only recalculates the energies, with no atom moved, and its figures aren't given here.", "The remaining notes are on the crystal's structure and ground state.", "The crystal's relaxation moved far from the starting structure.", "Calculated moments can open a gap as narrow as this crystal's in one that is really a metal, as r²SCAN's do in TaSe₂, though a real gap may also be wider."]}, "run_times": {"this_calculation": ["The learned potential PET-OMat, relaxations and nudged elastic bands for an interstitial's hops, then single points of the smaller cell in MACE-MPA-0 (69 atoms, at least 28 paths, minima and saddles relaxed again with 273 atoms): 3.8 h on 16 vCPUs (Intel Xeon)."]}}